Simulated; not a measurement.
{"title": "Ordered monolayers of R–SiMe₂(NMe₂) (R = 1H,1H,2H,2H-perfluorodecyl) on hydroxylated monoclinic HfO₂(001), with 7.6 bridging OH per nm²", "method": "Plane-wave PAW DFT in VASP 6.6.1, at 0 K with no vibrations. rev-vdW-DF2 relaxed the structures, and r²SCAN+rVV10, optB88-vdW and BEEF-vdW are single points on those. The three vdW-DFs use VASP's recommended PAW datasets at 500 eV, and r²SCAN+rVV10 harder ones at 600 eV. The single points have real-space projectors, a dipole correction and on a metal a finer mesh of k-points than the relaxations. Smearing is Gaussian, of 0.15 eV on a metal and otherwise 0.03, and energies are extrapolated to none. At each density, rigid molecules with extended chains were packed from random starts, the learned potential PET-MAD-S with D3 relaxed and varied the best of those, and DFT relaxed the lowest few. The free molecule is the lowest of up to four conformers, with its chain extended.", "known_errors": "This kind of calculation missed our marks against measured monolayers, each of which was compared at its measured density, or else at the one with the lowest energy per molecule. For 33 layers the change of work function was off by 0.5 to 0.6 eV (69 to 87%, by the functional), mostly too negative, which is about as poor as guessing one value. Only 8 of those were measured from a clean face, and there rev-vdW-DF2 was off by 0.4 eV (56%). The tilts of 22 were off by 23° (109%), mostly too large. The thicknesses of 13 were off by 18%, and the densities of 18 by 19%, both mostly too small. The energies are unchecked. A second, harder search of 55 random layers found a packing over 0.1 eV lower for 3 of them, by up to 0.3 eV (16%). It moved their changes of work function, which depend strongly on the packing, by about 0.14 eV (12%) on average, and by up to 1.6 eV. Finer k-points moved 16 layers' energies by at most 0.02 eV (0.3% on average). The layer is a perfect crystal with at most three molecules in its cell, on a flat face. So small a cell can space the heads unevenly, which overstates a layer's crowding. A real layer has disordered chains, domains and pinholes, and may rebuild the face, as thiolates do on Cu, Ag and Au by binding adatoms. The search started from the stated form of the head, with acidic protons free to move, so another form may be lower. No barrier to forming the layer, or to its falling apart, was calculated. The energies leave out the entropy that a gas loses on binding, and any solvent, so they don't by themselves say which density forms. ", "face": {"name": "hydroxylated monoclinic HfO₂(001), with 7.6 bridging OH per nm²", "made": "The slab was cut from the bulk crystal, with 4 trilayers, of which the lowest is held. Water was split on it, at places that were sought with the learned potential PET-MAD and ranked in r²SCAN+rVV10. Its back has the same ending, which is held too. It keeps the lattice constants of r²SCAN+rVV10, and was relaxed again in each layer's own cell."}, "molecule": {"formula": "C₁₄H₁₆F₁₇NSi", "smiles": "CN(C)[Si](C)(C)CCC(F)(F)C(F)(F)C(F)(F)C(F)(F)C(F)(F)C(F)(F)C(F)(F)C(F)(F)F", "R": "1H,1H,2H,2H-perfluorodecyl"}, "equation": "O–H* + R–SiMe₂(NMe₂) → O–SiMe₂R* + HNMe₂", "notation": "* marks what is on the face, and a negative energy is downhill from the clean face and the gas. A tilt is from the face's normal, and the thickness runs from the clean face's highest atom to each molecule's highest, both other than H, and is averaged over the cell's molecules. The change of work function is that of the vacuum level over the face, against that under the slab. It leaves out band bending.", "layers": [{"molecules_per_nm²": 2.53, "area_per_molecule_Å²": 39.6, "molecules_in_the_cell": 2, "k_points": "2×3", "energy_of_the_equation_per_molecule_eV": {"rev-vdW-DF2": -1.33, "r²SCAN+rVV10": -1.55, "optB88-vdW": -1.86, "BEEF-vdW": -1.28}, "energy_per_area_in_rev-vdW-DF2_eV_per_nm²": -3.4, "change_of_work_function_eV": {"rev-vdW-DF2": 0.48, "r²SCAN+rVV10": 0.51, "optB88-vdW": 0.49, "BEEF-vdW": 0.52}, "tilt_of_each_tail_degrees": [41, 42], "thickness_Å": 12.3, "gauche_bonds_within_the_cell's_tails": 0, "each_molecule's_bonds_to_the_face_Å": ["Si–O 1.68", "Si–O 1.69"], "packings_relaxed_with_the_potential": 80, "DFT's_other_packings_above_it_eV_per_molecule": [0.01, 0.05]}], "structure_of_one_layer": {"molecules_per_nm²": 2.53, "cell_Å": [[-10.179, 5.184, 0.0], [-5.089, -5.184, 0.0], [0.0, 0.0, 48.0]], "atoms_Å": ["O -6.35 1.32 1.47 held", "H -6.89 1.96 1.00 held", "O -10.93 -1.30 1.77 held", "O -14.08 0.79 2.10 held", "H -14.70 0.19 1.64 held", "Hf -12.27 -0.22 2.69 held", "Hf -5.11 2.41 2.92 held", "O -3.36 -1.75 3.22 held", "O -11.68 1.22 4.03 held", "O -11.23 3.89 4.31", "O -4.28 -3.53 4.85", "Hf -7.72 2.77 5.21", "Hf -10.57 0.22 5.66", "O -8.88 -0.92 5.95", "O -7.05 1.33 6.60", "O -1.46 -1.35 6.88", "O -4.74 -4.31 7.55", "Hf -3.03 -0.23 7.82", "Hf -5.89 2.40 8.29", "O -4.19 -1.73 8.58", "O -12.55 1.27 9.19", "O -12.09 -1.24 9.48", "O -5.21 1.80 10.28", "Hf -8.50 2.75 10.56", "Hf -1.37 0.24 10.81", "O -9.66 -0.75 11.38", "H -9.01 -0.04 11.69", "O -7.86 1.22 11.72", "O -12.36 -1.34 12.06", "O -6.35 -3.86 1.47 held", "H -6.89 -3.22 1.00 held", "O -5.84 -1.30 1.77 held", "O -8.99 0.79 2.10 held", "H -9.61 0.19 1.64 held", "Hf -7.19 -0.22 2.69 held", "Hf -5.11 -2.78 2.92 held", "O -8.45 3.44 3.22 held", "O -6.59 1.22 4.03 held", "O -11.23 -1.30 4.31", "O -9.37 1.64 4.84", "Hf -7.71 -2.41 5.20", "Hf -5.48 0.22 5.66", "O -3.78 -0.91 5.94", "O -7.05 -3.86 6.60", "O -11.64 -1.34 6.89", "O -9.82 0.90 7.54", "Hf -13.21 -0.24 7.84", "Hf -5.89 -2.79 8.27", "O -9.29 3.47 8.61", "O -7.47 1.28 9.18", "O -7.00 -1.23 9.44", "O -5.19 -3.41 10.28", "Hf -8.52 -2.39 10.56", "Hf -11.52 0.20 10.83", "O -4.54 -0.72 11.17", "H -3.92 -0.01 11.56", "O -2.85 1.25 11.69", "O -7.08 -1.42 11.98", "O -11.44 1.32 1.47 held", "H -11.98 1.96 1.00 held", "O -10.93 3.89 1.77 held", "O -3.90 0.79 2.10 held", "H -4.53 0.19 1.64 held", "Hf -2.10 -0.22 2.69 held", "Hf -10.20 2.41 2.92 held", "O -8.45 -1.75 3.22 held", "O -6.59 -3.96 4.03 held", "O -6.14 -1.29 4.31", "O -4.28 1.65 4.84", "Hf -2.62 -2.41 5.21", "Hf -5.48 -4.97 5.66", "O -8.87 4.27 5.95", "O -12.14 1.33 6.61", "O -6.55 -1.35 6.88", "O -4.73 0.89 7.55", "Hf -8.12 -0.23 7.82", "Hf -10.98 2.40 8.28", "O -9.31 -1.67 8.64", "O -7.47 -3.89 9.18", "O -1.90 -1.22 9.44", "O -10.28 1.76 10.30", "Hf -3.41 -2.42 10.53", "Hf -6.42 0.21 10.78", "O -9.70 4.43 11.25", "H -14.15 -0.07 11.61", "O -12.90 1.29 11.74", "O -2.16 -1.34 12.00", "H -11.80 3.21 12.51", "Si -6.62 -1.84 13.55", "C -8.08 -1.45 14.63", "C -5.94 -3.58 13.73", "C -5.11 -0.82 14.10", "C -5.02 -0.74 15.64", "C -3.68 -0.18 16.05", "F -3.43 1.00 15.37", "F -2.66 -1.05 15.73", "C -3.55 0.15 17.57", "F -4.01 -0.92 18.29", "F -4.37 1.23 17.83", "C -2.10 0.49 18.07", "F -1.41 -0.68 18.20", "F -1.47 1.26 17.13", "C -2.06 1.25 19.44", "F -3.01 0.72 20.27", "F -2.36 2.57 19.21", "C -0.67 1.17 20.15", "F -0.53 -0.07 20.69", "F 0.31 1.36 19.21", "C -0.47 2.23 21.29", "F -1.61 2.29 22.03", "F -0.25 3.45 20.72", "C 0.73 1.90 22.25", "F 0.35 0.90 23.09", "F 1.80 1.48 21.51", "C 1.20 3.11 23.11", "F 2.04 2.66 24.07", "F 0.15 3.71 23.71", "F 1.86 4.02 22.36", "H -8.96 -2.02 14.29", "H -8.32 -0.38 14.54", "H -7.92 -1.68 15.70", "H -5.16 -3.74 12.96", "H -6.69 -4.38 13.70", "H -5.41 -3.65 14.70", "H -5.09 0.20 13.69", "H -4.21 -1.32 13.71", "H -5.12 -1.73 16.12", "H -5.81 -0.09 16.05", "Si -7.42 3.77 13.74", "C -9.22 3.76 14.25", "C -6.61 2.22 14.40", "C -6.53 5.26 14.52", "C -6.17 4.99 15.99", "C -5.38 6.12 16.61", "F -6.12 7.28 16.65", "F -4.26 6.39 15.84", "C -4.85 5.84 18.05", "F -4.42 4.54 18.12", "F -5.88 6.01 18.94", "C -3.65 6.76 18.48", "F -2.51 6.28 17.88", "F -3.87 8.03 18.04", "C -3.39 6.81 20.03", "F -3.57 5.56 20.55", "F -4.30 7.66 20.59", "C -1.94 7.30 20.39", "F -1.09 6.24 20.25", "F -1.58 8.29 19.52", "C -1.81 7.85 21.85", "F -2.51 7.05 22.70", "F -2.34 9.11 21.88", "C -0.32 7.92 22.34", "F 0.07 6.68 22.76", "F 0.48 8.31 21.31", "C -0.08 8.92 23.52", "F 1.18 8.74 23.99", "F -0.96 8.68 24.52", "F -0.20 10.20 23.11", "H -9.73 2.86 13.88", "H -9.76 4.65 13.89", "H -9.29 3.74 15.35", "H -5.56 2.15 14.09", "H -7.14 1.34 14.01", "H -6.65 2.19 15.50", "H -7.16 6.16 14.42", "H -5.60 5.45 13.95", "H -5.56 4.08 16.08", "H -7.08 4.84 16.61"]}, "run_times": ["rev-vdW-DF2 relaxation of a molecule in VASP, with the learned potential PET-MAD-S choosing the steps, 4 runs (49 atoms): 867 to 4,683 s each on 32 vCPUs (AMD EPYC).", "single points of a molecule in VASP, in rev-vdW-DF2, optB88-vdW, BEEF-vdW (49 atoms): 1,238 s on 32 vCPUs (AMD EPYC).", "single points of a molecule in VASP, in r²SCAN+rVV10 (49 atoms): 1,118 s on 32 vCPUs (AMD EPYC).", "rev-vdW-DF2 relaxation of a molecule in VASP, with the learned potential PET-MAD-S choosing the steps (10 atoms): 458 s on 8 vCPUs (AMD EPYC).", "single points of a molecule in VASP, in rev-vdW-DF2, optB88-vdW, BEEF-vdW (10 atoms): 708 s on 8 vCPUs (AMD EPYC).", "single points of a molecule in VASP, in r²SCAN+rVV10 (10 atoms): 599 s on 8 vCPUs (AMD EPYC).", "search over packings with the learned potential PET-MAD-S and D3 (168 atoms): 1,364 s on 32 vCPUs (AMD EPYC).", "rev-vdW-DF2 relaxation in VASP, with the learned potential PET-MAD-S choosing the steps, 5 runs (90 to 168 atoms): 931 to 6,583 s each on 32 vCPUs (AMD EPYC, Intel Xeon).", "single points in VASP, in rev-vdW-DF2, optB88-vdW, BEEF-vdW, 2 runs (90 to 168 atoms): 1,264 to 1,868 s each on 32 vCPUs (AMD EPYC).", "single points in VASP, in r²SCAN+rVV10, 2 runs (90 to 168 atoms): 1,902 to 5,777 s each on 32 vCPUs (AMD EPYC).", "single points in VASP, in rev-vdW-DF2, with spin (168 atoms): 1,836 s on 32 vCPUs (AMD EPYC)."]}